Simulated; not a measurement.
{"reaction": "BBr(OCH3)2 + CH3OH → B(OCH3)3 + HBr", "what": "Protolysis in the gas: the CH3O of CH3OH takes the place of Br on B, and that leaves with its H.", "about": "One reaction of two uncharged molecules in the gas. The first is a precursor for atomic layer or chemical vapour deposition, a fragment of one or the product of its earlier exchanges, and the other a co-reactant, etchant, by-product or radical that it may meet. Such reactions run where doses overlap, and are only analogues of those on a surface. The reaction was listed by rule, so the same pair may react faster in another way, and its molecules may never have been made. Each is taken as a monomer, though some, such as BH3 and many of Al's, dimerise. Formulas show which atoms are joined, and no multiple bonds.", "method": {"program": "PySCF 2.15.1, in Gaussian basis sets with density fitting. Elements beyond Kr have scalar-relativistic core potentials, and lighter ones no relativity.", "search": "The learned potential OrbMol-v2 searched each molecule's shapes, conformers and spins. It sought the path from random guesses with the bonds half made, and by drawing the free molecules together, and followed each saddle down on both sides. Isomers of one complex are taken to interconvert freely.", "structures": "The lowest few forms of each molecule and the lowest path's saddles were relaxed in ωB97X-D3(BJ), in def2-TZVP with def2-SVP on C and H. So were that path's intermediates, and the reactants' complex and the deepest one where the potential binds them by over 34 kJ/mol, in one whole spin. That functional also gave the harmonic vibrations (by finite differences), the dipoles, the Mayer bond orders and the Hirshfeld charges, whose free atoms are spherical, spin-restricted Hartree–Fock ones.", "energies": "Single points on those structures in def2-TZVPD, with no counterpoise correction. ωB97M-V is the main method, and each molecule has the spin that is lowest in it. Open shells are unrestricted, and so is a singlet saddle, pair's complex or molecule with a partly filled d shell, where ωB97X-D3(BJ) finds that lower. Those states were tested for stability only in that functional, from which the others start. The d⁰ molecules of Cr, Ru and Os were tested too, unless a doubt says otherwise, but are taken as open shells only where all four functionals prefer that by 8 kJ/mol or more, since exact exchange favours it. Other singlet molecules are restricted and untested. r²SCAN has no exact exchange, and usually puts barriers too low. Spin–orbit coupling is left out, but for the levels of free O, OH and halogen atoms, which are from separate first-order PBE0 runs in our DFT code.", "CCSD(T)": "On restricted Hartree–Fock orbitals with a frozen core, in def2-TZVPP, plus MP2's change on going to def2-QZVPP. It isn't extrapolated to a complete basis. Transition metals' outer s and p shells, and the d shells of Ga to Br and In to I, are correlated in these valence bases with no counterpoise correction, which overbinds their saddles and complexes (by up to 26 kJ/mol, or 39%, in a few tests in MP2).", "thermal_terms": "Ideal gases at 1 bar, of rigid rotors with unscaled harmonic vibrations, each in one conformer. The entropy of modes under about 100 cm⁻¹ is damped by Grimme's formula. All the methods share these terms.", "rates": "Transition-state theory from the free reactants over each saddle, with Eckart's tunnelling. That is in series with their meeting, as hard spheres 5 Å across, and with the products' parting, by detailed balance with such a meeting (or for a single product, with its falling apart at kT/h). They're forward rates, in the limit of high pressure, with any complex in a steady state. An error of 10 kJ/mol changes one eightfold at 300 °C. The shared entropies' error can be tenfold too, and isn't in the spread."}, "known_errors": ["Against measurements on small molecules, ωB97M-V missed three of our five marks. Its reaction enthalpies are off by 7 kJ/mol on average (8%) in 27 cases with no transition metal, which passed, and by 20 (24%) in 14 with one, which missed. Its 16 rates of abstraction are off threefold on average, which passed. Its 12 other rates are off twentyfold, and their changes between like cases by 106%, which missed. The worst are its only two of transition metals: Ti(NMe2)4 with NH3 is ten million times too slow, for no known reason, and Fe(CO)4 with H2, which changes spin, 20,000 times too fast. Its 20 activation energies are off by 7 kJ/mol (42%), which missed. In that order CCSD(T), which lacks that Ti case, is off by 6%, 16%, elevenfold, eightfold and 21%. Four more cases have no calculated rate. Nearly all the rates are of silanes and germanes, and none is of Mo, W, Ru, Rh or Ir, nor of an exchange between centres, a silylation, an addition to an oxo or a transfer of O.", "In 47 random cases with a rate, most of them small, a separate search from other random starts gave one over ten times higher in 1 (2%), by 300,000 times, and over ten times lower in 2.", "DFT refines only the potential's lowest saddle for a stage, unless that fails. "], "molecules": {"BBr(OCH3)2": {"spin": "singlet", "reacting_bonds": ["B–Br 1.94 Å, order 1.21"], "charges_e": ["B +0.24"], "dipole_D": 2.64, "symmetry_number": 1}, "CH3OH": {"spin": "singlet", "reacting_bonds": ["H–O 0.96 Å, order 0.98"], "dipole_D": 1.78, "symmetry_number": 1}, "B(OCH3)3": {"spin": "singlet", "reacting_bonds": ["B–O 1.37 Å, order 1.31"], "charges_e": ["B +0.30"], "dipole_D": 0.0, "symmetry_number": 3}, "HBr": {"spin": "singlet", "reacting_bonds": ["H–Br 1.42 Å, order 0.99"], "dipole_D": 0.95, "symmetry_number": 1}}, "reaction_enthalpy_at_298_K_kJ_mol": {"ωB97M-V": -54.9, "PW6B95-D3(BJ)": -53.5, "PBE0-D3(BJ)": -48.5, "r²SCAN-D4": -53.5, "CCSD(T)": -53.4, "range": "6.4 kJ/mol, 12% of their mean size", "signs": "agree"}, "of_which_zero_point_kJ_mol": -7.3, "reaction_entropy_at_298_K_J_mol_K": -31.9, "ωB97M-V_reaction_free_energy_at_1_bar_kJ_mol": {"100 °C": -42.9, "200 °C": -39.5, "300 °C": -36.2, "400 °C": -32.9}, "paths": [{"whole_spin": "singlet", "tries": 208, "path": "The lowest found. A lower one may exist.", "stages": [{"saddle_between": "the reactants' complex and the products' complex, by descents on the potential, whose saddle is like this one", "imaginary_mode_cm-1": "188i", "enthalpy_over_the_free_reactants_at_298_K_kJ_mol": {"ωB97M-V": 0.5, "PW6B95-D3(BJ)": 6.1, "PBE0-D3(BJ)": 1.4, "r²SCAN-D4": -4.2, "CCSD(T)": 5.9, "range": "10.3 kJ/mol, of values near zero", "signs": "differ"}, "of_which_zero_point_kJ_mol": 5.2, "entropy_at_298_K_J_mol_K": -175.7, "parting": ["B–Br 2.52 Å, order 0.52", "H–O 1.02 Å, order 0.75"], "forming": ["B–O 1.55 Å, order 0.79", "H–Br 2.05 Å, order 0.25"], "charge_on_the_first_reactants_atoms_e": -0.3, "structure_Å": "C 0.00 0.00 0.00; H 0.88 0.58 0.32; H 0.28 -0.63 -0.86; H -0.34 -0.63 0.83; O -1.06 0.85 -0.42; B -1.57 1.85 0.34; Br -2.24 0.75 2.50; O -2.60 2.63 -0.05; C -3.66 2.03 -0.80; H -3.28 1.59 -1.74; H -4.14 1.24 -0.20; H -4.40 2.81 -1.03; C -0.86 4.03 1.49; H -0.88 4.55 0.53; H -1.84 4.10 1.98; H -0.06 4.41 2.13; O -0.57 2.63 1.22; H -0.75 2.09 2.07"}]}], "rates": {"°C": [100, 200, 300, 400], "log10_rate_constant_cm3_per_molecule_and_s": {"ωB97M-V": [-15.7, -15.6, -15.5, -15.3], "PW6B95-D3(BJ)": [-16.5, -16.2, -16.0, -15.8], "PBE0-D3(BJ)": [-15.8, -15.7, -15.5, -15.4], "r²SCAN-D4": [-15.1, -15.1, -15.0, -15.0], "CCSD(T)": [-16.5, -16.2, -15.9, -15.8], "range": [1.4, 1.1, 1.0, 0.8]}, "ωB97M-V_log10_chance_per_collision": [-6.3, -6.3, -6.2, -6.1], "ωB97M-V_limited_at_300_°C_by": "a saddle", "ωB97M-V_tunnelling_factor_at_the_highest_saddle": [1.0, 1.0, 1.0, 1.0]}, "doubts": ["Some of these results are doubtful; see the notes after them."], "notes_on_the_results": {"doubts": ["Its highest saddle lies below the free reactants in electronic energy, where transition-state theory overstates the rate. No barrier was sought on the way into the complex before it."]}, "run_times": ["search over shapes, conformers and spins, with the learned potential OrbMol-v2, 4 runs (2 to 16 atoms): 12 to 66 s each on 4 vCPUs (AMD EPYC, Intel Xeon).", "ωB97X-D3(BJ) relaxations and vibrations, and single points in four functionals, in PySCF, 2 runs (12 to 16 atoms): 332 to 384 s each on 8 vCPUs (AMD EPYC).", "ωB97X-D3(BJ) relaxations and vibrations, and single points in four functionals, in PySCF, 2 runs (2 to 6 atoms): 10 to 31 s each on 4 vCPUs (AMD EPYC).", "search for a reaction's path, with the learned potential OrbMol-v2, 2 runs (18 atoms): 507 to 543 s each on 16 vCPUs (AMD EPYC).", "ωB97X-D3(BJ) saddle search and vibrations, and single points in four functionals, in PySCF (18 atoms): 1,827 s on 8 vCPUs (Intel Xeon).", "CCSD(T) in a triple-zeta basis, and MP2 in that and a quadruple-zeta one, in PySCF (18 atoms): 5,818 s on 32 vCPUs (AMD EPYC).", "CCSD(T) in a triple-zeta basis, and MP2 in that and a quadruple-zeta one, in PySCF, 2 runs (12 to 16 atoms): 549 to 1,690 s each on 16 vCPUs (AMD EPYC).", "CCSD(T) in a triple-zeta basis, and MP2 in that and a quadruple-zeta one, in PySCF, 2 runs (2 to 6 atoms): 6 to 21 s each on 4 vCPUs (AMD EPYC)."]}